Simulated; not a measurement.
{"formula": "Zr5Ge3P", "space_group": "P6_3/mcm", "property": "plasma frequency and Fermi velocity", "method": {"name": "r²SCAN", "program": "The DFT code and BoltzTraP2 26.3.1", "known_error": "In our tests on 28 metals, its plasma frequencies missed the measured ones by 13% in the median and were mostly too high, most of all in the magnets Fe and FeSn, at 1.7 and 2.6 times the measured."}, "notes": ["BoltzTraP2 interpolated the bands from 884 irreducible k-points. The sums over the Fermi surface are at 300 K, without spin–orbit coupling. The plasma frequency is Drude's, unscreened. All electrons are taken to have one mean free path λ, which isn't calculated. Correlations that make electrons heavier are left out."], "values": {"plasma_frequency_eV": 3.0, "rms_fermi_velocity_1e5_m_per_s": 4.12, "resistivity_times_mean_free_path_1e-16_ohm_m2": 23.3, "lowest_plasma_frequency_eV": 2.58, "highest_plasma_frequency_eV": 3.7, "resistivity_times_mean_free_path_along_best_axis_1e-16_ohm_m2": 16.0, "resistivity_times_mean_free_path_along_worst_axis_1e-16_ohm_m2": 30.3}, "structure": {"cell": {"a": 8.219, "c": 5.777}, "sites": [["Zr", "4d", "1/3", "2/3", 0], ["Zr", "6g", 0.2603, 0, 0.25], ["Ge", "6g", 0.6028, 0, 0.25], ["P", "2b", 0, 0, 0]], "relaxed_in": "r²SCAN", "starting_structure": "a guess, made by putting other elements into another crystal's structure, and relaxing or resizing it with learned potentials"}, "ground_state": {"method": "r²SCAN", "program": "dft", "energy_above_hull_meV_per_atom": 0, "magnetic_order": "none"}, "notes_on_the_results": {"notes": ["The plasma frequency is 2.58 eV in the ab plane and 3.70 along c, with a root mean square of 3.00. On their own k-mesh, these sums have 0.38 states per eV and atom at the Fermi level.", "The resistivity times λ is 30.3 × 10⁻¹⁶ Ω m² in the ab plane and 16.0 along c, with a harmonic mean of 23.3."]}, "run_times": {"this_property": ["r²SCAN single point with band energies, 9 runs (18 atoms, 175 k-points): from 11 s (bands at 35 k-points) to 74 s (bands at 884 k-points) on 16 vCPUs (AMD EPYC), summing to 5.1 min.", "BoltzTraP2, band interpolation and Boltzmann transport, 5 runs (18 atoms): from 2 s (8 bands, 70 irreducible k-points) to 13 s (9 bands, 884 irreducible k-points) on 4 vCPUs (AMD EPYC), summing to 25 s.", "Together these used 83 vCPU-minutes."]}}